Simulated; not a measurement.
{"material": "Pnma SrV₂O₆(001) on P-4m2 AlGaAs₂(100) [zincblende (110)]", "family": "junctions of semiconductors and insulators", "design": {"substrate": "AlGaAs2", "film": "SrV2O6", "fit": 1}, "method": "One abrupt interface between two stoichiometric slabs in vacuum, at 0 K, with the film strained to the substrate. Indices are on the axes of each space group's standard setting. Each crystal was relaxed beforehand in r²SCAN+rVV10 in VASP. The learned potential PET-MAD ranked its faces and endings, and with D3 chose the arrangement, and but for magnetic metals and some other magnets set the film's thinning and inner displacements and each slab's far face, which DFT holds as they are. r²SCAN+rVV10 in our DFT code (PAW, 480 eV, dipole correction) relaxed up to 6 Å on each side of the interface, and the same atoms of each slab alone, for up to three pairs of endings. The values are those of the pair with the highest work of separation less the cost of its two cuts, which is the potential's less what the bare slabs gain in DFT. Band edges are those of the unstrained bulk crystals in HSE06, plus any spin–orbit shift from r²SCAN in VASP, lined up by the atoms' potentials in each slab's middle, and followed to the interface along any field there.", "check_against_measurements": {"summary": "The valence offsets were compared with published measurements on 103 pairs, whatever face was measured, and the conduction offsets on 40, many of them derived from measured gaps. They were 0.91 and 0.93 eV off (root mean square). Half of the valence offsets were within 0.38 eV, but 19 missed by over 1 eV, and the worst by 3.9 eV. Sorted afterwards, those with a face that is said to be made neutral by a partly filled plane, or with a warning of a field, did no better than predicting no change, and those with a gap of over 6 eV were about 1.2 eV off. The work and the dipole are unchecked. About a fifth of the library was added after this comparison: most of its magnets, ordered alloys and semimetals, every crystal of over 24 atoms, and those with Pr, Nd or a noble gas.", "properties": {"valence offset": {"bar": "missed, with a mean error in a change of 0.92 eV, against a bar of 0.35 and 1.76 for predicting no change", "least_change_taken_as_resolved": "0.95 eV"}, "conduction offset": {"bar": "missed, with a mean error in a change of 0.70 eV, against a bar of 0.35 and 1.42 for predicting no change", "least_change_taken_as_resolved": "0.95 eV"}}}, "warnings": ["Under this face, AlGaAs₂'s ordered cell has planes with unlike shares of Ga and Al, where a random alloy's are alike. So its bare levels and the values belong to this ordering and ending, and needn't be the alloy's.", "AlGaAs₂ is a small ordered cell, which stands for a crystal whose mixed atoms are usually disordered. Its gap and band edges may differ from a random one's by a few tenths of an eV.", "Only those faces of SrV₂O₆ that have small cells were tried, so it may have one of lower energy.", "Nothing tests how far the two crystals would react in time, or whether this interface could be grown. Other faces, endings or oxygen contents can give very different values."], "caution": "Some of these results are doubtful; see the notes after them.", "substrate": {"formula": "AlGaAs2", "space_group": "P-4m2", "lattice_lengths_A": [3.996, 3.996, 5.672], "face": "(100)", "cells_in_the_ending": 1, "outer_planes_before_relaxing": "AlAs, GaAs at 2.0 Å", "on_the_relaxed_bare_face": "each element's outermost atom lies at a depth of 0.0 Å for As, 0.7 Å for Al and 2.1 Å for Ga", "hse06_gap_eV": 1.75, "r2scan_rvv10_gap_without_spin_orbit_coupling_eV": 1.46, "spin_orbit_coupling_included": true, "bare_ionisation_energy_eV": 5.41, "bare_electron_affinity_eV": 3.66}, "film": {"formula": "SrV2O6", "space_group": "Pnma", "lattice_lengths_A": [9.663, 3.646, 12.536], "face": "(001)", "cells_in_the_ending": 1, "outer_planes_before_relaxing": "O, VO₂ at 0.7 Å, SrVO at 1.2 Å, O at 2.4 Å", "on_the_relaxed_bare_face": "each element's outermost atom lies at a depth of 0.0 Å for O, 0.6 Å for V and 1.1 Å for Sr", "note": "The lattice lengths are the unstrained crystal's, and the bare levels the strained film's.", "hse06_gap_eV": 4.21, "r2scan_rvv10_gap_without_spin_orbit_coupling_eV": 2.97, "spin_orbit_coupling_included": true, "bare_ionisation_energy_eV": 8.19, "bare_electron_affinity_eV": 3.99}, "fit": "2 cells of SrV₂O₆(001) on 3 of AlGaAs₂(100), with [010] along [011], in 68.0 Å² and 180 atoms; the film is strained by +1.4% and −4.9% in the plane and +2.6% along its normal", "values": {"valence_offset_eV": -2.76, "conduction_offset_eV": -0.3, "work_of_separation_J_per_m2": 0.52, "shortest_distance_across_A": 1.74, "interface_dipole_eV": 0.02, "alignment": "staggered (type II), with the lower conduction edge in SrV₂O₆ and the higher valence edge in AlGaAs₂"}, "standard_errors": {}, "definitions": {"valence_offset_eV": "The film's valence edge less the substrate's.", "conduction_offset_eV": "The film's conduction edge less the substrate's.", "work_of_separation_J_per_m2": "The energy to part the interface into two relaxed slabs, with the film still strained.", "shortest_distance_across_A": "The shortest distance between an atom of the substrate and one of the film.", "interface_dipole_eV": "How far joining raises the film's levels against the substrate's, from where a common vacuum level puts them."}, "search": ["the learned potential PET-MAD, with D3's dispersion, relaxed 32 placings of 2 pairs of endings, and has a work of separation of 0.64 J/m² for this one", "AlGaAs₂ ends, before relaxing and in one cell of its face, in AlAs, GaAs at 2.0 Å", "SrV₂O₆ ends, before relaxing and in one cell of its face, in O, VO₂ at 0.7 Å, SrVO at 1.2 Å, O at 2.4 Å", "AlGaAs₂'s indices are on its ordered cell's axes, and its (100) is the (110) face of its parent zincblende"], "other_endings": ["in the same DFT with AlGaAs₂ ending in GaAs, AlAs at 2.0 Å, which ranks 0.13 J/m² behind: valence offset −3.59 eV, conduction offset −1.13 eV, dipole −0.92 eV and work of separation 0.40 J/m², with a bare ionisation energy of 5.52 eV for AlGaAs₂ and O–Ga nearest across (its joined cell's furthest atom, of O, moved 1.94 Å; less sure, for a rearranged joined cell)"], "bonding": "shortest distance across 1.74 Å (O–Al, the film's atom first); contacts within 1.17 times their covalent radii and 0.7 Å of both atoms' shortest: O–Al 2.9 per nm² at 1.74–1.85 Å, O–As 1.5 per nm² at 1.84 Å, Sr–As 1.5 per nm² at 3.17 Å", "structure": {"cell_A": [[3.996, 5.672, 0.0], [-7.992, 5.672, 0.0], [0.0, 0.0, 56.0]], "symbols": "Ga As Al As Ga As Al As Ga As Al As Ga As Al As Ga As Al As Ga As Al As Ga As Al As Ga As Al As Ga As Al As Ga As Al As Ga As Al As Ga As Al As Ga As Al As Ga As Al As Ga As Al As Ga As Al As Ga As Al As Ga As Al As O O V O O Sr V O O O O V Sr O O V O O O O V O O Sr V O O O O V Sr O O V O O O O V O O Sr V O O O O V Sr O O V O O O O V O O Sr V O O O O V Sr O O V O O O O V O O Sr V O O O O V Sr O O V O O O O V O O Sr V O O O O V Sr O O V O O", "substrate_atoms": 72, "positions_from_the_learned_potential_A": [[-4.0, 5.25, 7.51], [-2.0, 9.75, 6.82], [-2.0, 8.52, 8.95], [-4.0, 7.1, 9.07], [-3.99, 5.65, 11.07], [-2.0, 9.89, 11.03], [-2.0, 8.51, 13.05], [-4.0, 7.09, 13.05], [-4.0, 5.67, 15.05], [-2.0, 9.92, 15.05], [-2.0, 8.51, 17.04], [-4.0, 7.09, 17.04], [-4.0, 5.67, 19.04], [-2.0, 9.92, 19.04], [-2.0, 8.51, 21.04], [-4.0, 7.09, 21.04], [-4.0, 5.67, 23.04], [-2.0, 9.92, 23.04], [-2.02, 8.48, 25.02], [-4.03, 7.07, 25.07], [-4.06, 5.47, 26.94], [-2.09, 9.85, 27.04], [-1.98, 8.38, 28.98], [-4.0, 6.98, 28.82], [-4.0, 10.93, 7.51], [1.99, 4.08, 6.82], [2.0, 2.85, 8.95], [-0.0, 1.43, 9.07], [-3.99, 11.33, 11.07], [2.0, 4.22, 11.03], [2.0, 2.84, 13.05], [-0.0, 1.42, 13.05], [0.0, 0.0, 15.05], [2.0, 4.25, 15.05], [2.0, 2.84, 17.04], [-0.0, 1.42, 17.04], [0.0, 0.0, 19.04], [2.0, 4.25, 19.04], [2.0, 2.84, 21.04], [-0.0, 1.42, 21.04], [0.0, 0.0, 23.04], [2.0, 4.25, 23.04], [2.0, 2.88, 25.06], [0.03, 1.44, 25.02], [0.03, 0.11, 27.06], [2.03, 4.35, 27.06], [-5.9, 8.53, 28.96], [0.07, 1.45, 29.1], [-0.0, 5.25, 7.51], [-2.0, 4.08, 6.82], [-2.0, 2.85, 8.95], [-0.0, 7.1, 9.07], [0.0, 5.65, 11.07], [-2.0, 4.22, 11.03], [-2.0, 2.84, 13.05], [-0.0, 7.09, 13.05], [-0.0, 5.67, 15.05], [-2.0, 4.25, 15.05], [-2.0, 2.84, 17.04], [-0.0, 7.09, 17.04], [-0.0, 5.67, 19.04], [-2.0, 4.25, 19.04], [-2.0, 2.84, 21.04], [-0.0, 7.09, 21.04], [-0.0, 5.67, 23.04], [-2.0, 4.25, 23.04], [-1.98, 2.82, 24.99], [-0.0, 7.11, 25.03], [0.01, 5.74, 27.05], [-1.97, 4.27, 26.97], [-1.98, 2.49, 28.55], [0.02, 7.01, 29.14], [1.7, 6.1, 49.18], [-1.07, 5.93, 48.92], [0.44, 6.99, 48.55], [-1.37, 8.27, 48.63], [-4.04, 8.03, 48.45], [-4.5, 10.49, 48.02], [-2.67, 7.06, 48.12], [0.59, 6.88, 46.94], [1.63, 4.01, 46.54], [-2.44, 6.89, 46.5], [-3.34, 9.68, 46.01], [1.33, 4.22, 44.93], [-0.58, 7.69, 44.89], [-0.0, 5.17, 44.71], [2.66, 5.41, 44.41], [-3.61, 9.88, 44.43], [-5.06, 8.77, 44.09], [-2.4, 9.03, 43.62], [-1.74, 6.35, 42.94], [0.91, 6.63, 42.43], [-0.53, 5.54, 42.08], [1.17, 4.32, 42.12], [-4.14, 10.28, 41.88], [-3.59, 7.73, 41.73], [2.49, 5.5, 41.6], [-0.79, 5.69, 40.5], [-1.74, 8.52, 40.17], [2.25, 5.68, 39.96], [-4.78, 8.52, 39.64], [-1.51, 8.34, 38.54], [0.4, 4.9, 38.4], [-0.15, 7.44, 38.25], [-2.82, 7.16, 38.01], [-4.53, 8.37, 38.05], [-3.09, 9.47, 37.7], [2.26, 3.52, 37.2], [1.59, 6.2, 36.51], [-1.08, 5.95, 36.03], [0.39, 7.04, 35.71], [-1.34, 8.27, 35.67], [-3.99, 7.99, 35.41], [-4.54, 10.48, 35.37], [-2.65, 7.05, 35.19], [0.66, 6.83, 34.13], [1.59, 4.09, 33.75], [-2.35, 6.85, 33.56], [-3.61, 9.37, 32.99], [1.32, 4.23, 32.14], [-0.49, 7.63, 32.18], [-0.05, 5.11, 31.83], [2.7, 5.39, 31.59], [-3.68, 9.85, 31.48], [-5.25, 8.84, 30.71], [-2.39, 8.95, 30.61], [-0.3, 3.27, 49.18], [-3.06, 3.09, 48.92], [-1.55, 4.15, 48.55], [-3.37, 5.43, 48.63], [-6.03, 5.19, 48.45], [-6.5, 7.65, 48.02], [-4.67, 4.22, 48.12], [-1.41, 4.05, 46.94], [-0.37, 1.17, 46.54], [-4.44, 4.06, 46.5], [-5.34, 6.85, 46.01], [-0.66, 1.39, 44.93], [-2.58, 4.85, 44.89], [-2.0, 2.33, 44.71], [0.66, 2.58, 44.41], [-5.61, 7.04, 44.43], [-7.05, 5.94, 44.09], [-4.4, 6.2, 43.62], [-3.74, 3.52, 42.94], [-1.09, 3.8, 42.43], [-2.53, 2.7, 42.08], [-0.83, 1.49, 42.12], [-6.14, 7.45, 41.88], [-5.59, 4.9, 41.73], [0.49, 2.67, 41.6], [-2.79, 2.86, 40.5], [-3.74, 5.68, 40.17], [0.25, 2.84, 39.96], [-6.78, 5.69, 39.64], [-3.51, 5.5, 38.54], [-1.6, 2.06, 38.4], [-2.15, 4.61, 38.25], [-4.82, 4.32, 38.01], [-6.53, 5.54, 38.05], [-5.09, 6.63, 37.7], [0.26, 0.69, 37.2], [-0.4, 3.36, 36.51], [-3.07, 3.1, 36.01], [-1.62, 4.2, 35.7], [-3.35, 5.41, 35.67], [-6.01, 5.17, 35.32], [-6.56, 7.68, 35.34], [-4.66, 4.22, 35.15], [-1.36, 4.02, 34.12], [-0.47, 1.15, 33.76], [-4.39, 4.02, 33.51], [-5.1, 7.03, 33.09], [-0.7, 1.38, 32.14], [-2.55, 4.87, 32.16], [-2.0, 2.4, 31.84], [0.74, 2.49, 31.78], [-5.61, 7.05, 31.58], [-6.8, 5.72, 31.54], [-4.24, 6.3, 30.56]], "relaxed_positions_A": [[-4.0, 5.25, 7.51], [-2.0, 9.75, 6.82], [-2.0, 8.52, 8.95], [-4.0, 7.1, 9.07], [-3.99, 5.65, 11.07], [-2.0, 9.89, 11.03], [-2.0, 8.51, 13.05], [-4.0, 7.09, 13.05], [-4.0, 5.67, 15.05], [-2.0, 9.92, 15.05], [-2.0, 8.51, 17.04], [-4.0, 7.09, 17.04], [-4.0, 5.67, 19.04], [-2.0, 9.92, 19.04], [-2.0, 8.51, 21.04], [-4.0, 7.09, 21.04], [-4.0, 5.67, 23.04], [-2.0, 9.92, 23.04], [-2.03, 8.49, 25.04], [-4.02, 7.06, 25.07], [-4.07, 5.49, 26.98], [-2.1, 9.86, 27.06], [-1.97, 8.4, 29.04], [-3.99, 7.02, 28.85], [-4.0, 10.93, 7.51], [1.99, 4.08, 6.82], [2.0, 2.85, 8.95], [-0.0, 1.43, 9.07], [-3.99, 11.33, 11.07], [2.0, 4.22, 11.03], [2.0, 2.84, 13.05], [0.0, 1.42, 13.05], [0.0, 0.0, 15.05], [2.0, 4.25, 15.05], [2.0, 2.84, 17.04], [0.0, 1.42, 17.04], [0.0, 0.0, 19.04], [2.0, 4.25, 19.04], [2.0, 2.84, 21.04], [0.0, 1.42, 21.04], [0.0, 0.0, 23.04], [2.0, 4.25, 23.04], [2.01, 2.87, 25.07], [0.02, 1.44, 25.01], [0.03, 0.11, 27.05], [2.03, 4.34, 27.06], [-5.91, 8.54, 28.99], [0.08, 1.41, 29.1], [-0.0, 5.25, 7.51], [-2.0, 4.08, 6.82], [-2.0, 2.85, 8.95], [-0.0, 7.1, 9.07], [0.0, 5.65, 11.07], [-2.0, 4.22, 11.03], [-2.0, 2.84, 13.05], [0.0, 7.09, 13.05], [0.0, 5.67, 15.05], [-2.0, 4.25, 15.05], [-2.0, 2.84, 17.04], [0.0, 7.09, 17.04], [0.0, 5.67, 19.04], [-2.0, 4.25, 19.04], [-2.0, 2.84, 21.04], [0.0, 7.09, 21.04], [0.0, 5.67, 23.04], [-2.0, 4.25, 23.04], [-1.99, 2.82, 25.01], [-0.01, 7.1, 25.03], [-0.0, 5.72, 27.05], [-1.98, 4.26, 27.0], [-1.97, 2.46, 28.58], [0.01, 6.98, 29.12], [1.72, 6.11, 49.19], [-1.05, 5.94, 48.93], [0.46, 6.99, 48.56], [-1.35, 8.27, 48.64], [-4.02, 8.03, 48.46], [-4.48, 10.49, 48.03], [-2.65, 7.07, 48.14], [0.61, 6.89, 46.95], [1.65, 4.02, 46.55], [-2.42, 6.9, 46.51], [-3.33, 9.69, 46.02], [1.35, 4.23, 44.94], [-0.56, 7.7, 44.9], [0.02, 5.17, 44.72], [2.67, 5.42, 44.42], [-3.59, 9.89, 44.44], [-5.04, 8.78, 44.1], [-2.38, 9.04, 43.63], [-1.72, 6.36, 42.95], [0.93, 6.64, 42.44], [-0.51, 5.55, 42.09], [1.19, 4.33, 42.13], [-4.12, 10.29, 41.9], [-3.57, 7.74, 41.74], [2.51, 5.51, 41.61], [-0.77, 5.7, 40.51], [-1.73, 8.53, 40.18], [2.27, 5.69, 39.97], [-4.76, 8.53, 39.65], [-1.49, 8.35, 38.55], [0.42, 4.9, 38.41], [-0.13, 7.45, 38.26], [-2.81, 7.16, 38.02], [-4.51, 8.38, 38.06], [-3.07, 9.47, 37.71], [2.28, 3.53, 37.21], [1.61, 6.2, 36.52], [-1.05, 5.95, 36.07], [0.4, 7.05, 35.71], [-1.32, 8.28, 35.72], [-3.98, 8.01, 35.49], [-4.54, 10.51, 35.31], [-2.64, 7.07, 35.24], [0.65, 6.83, 34.13], [1.61, 4.08, 33.75], [-2.35, 6.87, 33.62], [-3.56, 9.45, 33.07], [1.38, 4.22, 32.12], [-0.54, 7.68, 32.17], [-0.01, 5.09, 31.81], [2.74, 5.47, 31.67], [-3.65, 9.9, 31.55], [-5.31, 8.9, 30.7], [-2.32, 8.88, 30.68], [-0.28, 3.28, 49.19], [-3.05, 3.1, 48.93], [-1.53, 4.16, 48.56], [-3.35, 5.44, 48.64], [-6.01, 5.2, 48.46], [-6.48, 7.66, 48.03], [-4.65, 4.23, 48.14], [-1.39, 4.05, 46.95], [-0.35, 1.18, 46.55], [-4.42, 4.07, 46.51], [-5.32, 6.85, 46.02], [-0.64, 1.39, 44.94], [-2.56, 4.86, 44.9], [-1.98, 2.34, 44.72], [0.68, 2.59, 44.42], [-5.59, 7.05, 44.44], [-7.03, 5.94, 44.1], [-4.38, 6.2, 43.63], [-3.72, 3.53, 42.95], [-1.07, 3.8, 42.44], [-2.51, 2.71, 42.09], [-0.81, 1.49, 42.13], [-6.12, 7.45, 41.9], [-5.57, 4.9, 41.74], [0.51, 2.67, 41.61], [-2.77, 2.86, 40.51], [-3.72, 5.69, 40.18], [0.27, 2.85, 39.97], [-6.76, 5.7, 39.65], [-3.49, 5.51, 38.55], [-1.58, 2.07, 38.41], [-2.13, 4.61, 38.26], [-4.8, 4.33, 38.02], [-6.51, 5.54, 38.06], [-5.07, 6.64, 37.71], [0.28, 0.69, 37.21], [-0.39, 3.37, 36.52], [-3.03, 3.1, 36.02], [-1.6, 4.22, 35.71], [-3.33, 5.42, 35.73], [-6.0, 5.19, 35.38], [-6.54, 7.69, 35.28], [-4.65, 4.24, 35.19], [-1.34, 4.07, 34.13], [-0.5, 1.23, 33.85], [-4.36, 4.05, 33.55], [-5.09, 7.02, 33.13], [-0.78, 1.48, 32.22], [-2.57, 4.94, 32.12], [-2.07, 2.49, 31.86], [0.71, 2.45, 31.81], [-5.6, 7.06, 31.62], [-6.62, 5.66, 31.5], [-4.14, 6.33, 30.55]], "largest_force_eV_per_A": 0.066}, "notes_on_the_results": {"warnings": ["The joined cell has next to no gap in r²SCAN, so the offsets depend on how the states there are filled."]}, "run_times": ["structure search with the learned potential PET-MAD and D3 (180 atoms): 362 s on 16 vCPUs (AMD EPYC).", "r²SCAN+rVV10 potentials and edges of a bulk crystal in our DFT code, 2 runs (4 to 36 atoms): 7 to 26 s each on 16 vCPUs (Intel Xeon).", "HSE06 band edges of a bulk crystal in our DFT code (4 atoms): 9 s on 16 vCPUs (AMD EPYC).", "HSE06 band edges of a bulk crystal in our DFT code (36 atoms): 17 s on 60 vCPUs (AMD EPYC).", "r²SCAN+rVV10 relaxation of a slab in our DFT code, 5 runs (72 to 180 atoms): 97 to 701 s each on 16 vCPUs (Intel Xeon).", "r²SCAN+rVV10 single point of a slab in our DFT code, 5 runs (72 to 180 atoms): 111 to 333 s each on 16 vCPUs (Intel Xeon)."]}